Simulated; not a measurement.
{"material": "amorphous La₅₈Si₃₆Y₆ oxide", "family": "silicate, aluminate and oxynitride glasses", "design": {"Al": 0, "Mg": 0, "Sr": 0, "La": 58, "Y": 6, "Sc": 0, "Ta": 0, "Ti": 0, "nitrogen": 0}, "nominal_atomic_percent": {"La": 21.64, "Si": 13.43, "Y": 2.24, "O": 62.69}, "method": "One small cell of this glass, which a learned potential quenched from the melt. r²SCAN in the DFT code relaxed the atoms without spin, in a cell whose volume the potential had set, and HSE06 was run on the result. A gap lies between a cell's highest filled and lowest empty levels at Γ, so tail and defect states count. The formation energy is from the elements' crystals and O₂ and N₂ molecules, with no correction. The quench is many orders of magnitude faster than any real melt's, and the glass has no hydrogen or pores, so a deposited film may be denser or lighter. This composition may crystallise or unmix when it is really melted.", "check_against_measurements": "None of these values has been checked against measurements.", "atoms_in_the_cell": {"La": 18, "O": 52, "Si": 11, "Y": 2}, "shows_crystalline_order": false, "formation_energy_ev_per_atom": -3.473, "r2scan_gap_ev": 4.269, "hse06_gap_ev": 5.393, "relaxation": {"converged": true, "steps": 7, "energy_change_ev": -0.145, "largest_force_left_ev_per_angstrom": 0.046}, "structure_from_the_learned_potential": {"cubic_cell_side_angstrom": 10.781, "positions_angstrom": {"La": [[10.747, 8.779, 7.047], [8.589, 5.565, 7.755], [9.902, 7.525, 10.607], [5.4, 4.952, 4.149], [10.263, 8.348, 3.432], [2.188, 6.396, 8.824], [4.998, 10.631, 0.114], [9.04, 4.585, 1.619], [5.333, 5.718, 0.173], [6.619, 8.253, 2.701], [5.529, 1.333, 6.91], [9.211, 2.09, 6.127], [0.617, 0.193, 10.51], [1.721, 5.188, 2.247], [5.128, 8.21, 6.749], [7.537, 1.197, 2.459], [3.408, 10.537, 3.46], [2.475, 2.718, 5.528]], "O": [[9.268, 10.195, 5.966], [9.497, 9.865, 9.279], [1.454, 10.319, 7.849], [3.767, 1.425, 1.64], [4.085, 1.041, 5.142], [3.433, 3.582, 3.34], [5.718, 10.373, 2.386], [8.36, 9.879, 3.529], [0.005, 5.557, 0.496], [6.782, 9.045, 5.389], [6.318, 8.378, 0.316], [5.259, 7.409, 9.013], [6.814, 9.543, 8.697], [2.662, 6.019, 4.373], [0.512, 3.125, 2.263], [7.786, 5.36, 3.807], [9.231, 7.052, 5.475], [4.692, 3.641, 6.226], [2.987, 6.714, 0.355], [9.304, 4.442, 5.754], [2.907, 0.441, 9.822], [7.939, 7.312, 9.207], [7.248, 0.889, 5.176], [0.092, 0.375, 1.962], [1.378, 1.273, 4.045], [0.52, 2.402, 6.983], [1.349, 8.568, 10.311], [3.734, 3.918, 0.787], [5.343, 1.958, 9.614], [4.226, 10.146, 7.794], [3.271, 9.303, 1.264], [7.97, 1.063, 8.154], [8.519, 2.544, 0.924], [6.792, 3.706, 7.752], [5.947, 5.887, 6.6], [1.227, 7.762, 2.01], [2.808, 7.272, 6.746], [1.28, 8.404, 4.977], [5.348, 6.319, 2.393], [9.546, 1.876, 3.77], [3.163, 1.698, 7.631], [8.752, 7.578, 1.831], [7.403, 4.807, 10.525], [10.639, 6.846, 8.344], [0.943, 2.258, 9.682], [1.648, 4.256, 8.396], [5.794, 3.111, 2.427], [10.377, 5.705, 3.541], [4.413, 4.714, 8.678], [7.524, 0.328, 10.638], [9.626, 3.58, 8.573], [3.91, 8.368, 4.632]], "Si": [[8.032, 10.583, 9.191], [2.28, 8.123, 0.825], [4.204, 2.924, 2.046], [9.174, 5.632, 4.647], [6.604, 8.122, 9.545], [0.2, 1.686, 2.969], [5.418, 4.55, 7.393], [2.616, 7.454, 5.106], [2.877, 0.176, 8.193], [7.902, 10.157, 5.086], [0.425, 3.168, 8.438]], "Y": [[7.448, 2.706, 9.782], [3.286, 2.814, 9.62]]}}, "structure_relaxed_by_dft": {"cubic_cell_side_angstrom": 10.781, "positions_angstrom": {"La": [[10.74, 8.795, 7.033], [8.628, 5.572, 7.749], [9.89, 7.529, 10.644], [5.411, 4.898, 4.121], [10.253, 8.4, 3.443], [2.14, 6.377, 8.831], [5.008, 10.624, 0.112], [9.03, 4.613, 1.642], [5.324, 5.71, 0.178], [6.618, 8.242, 2.72], [5.536, 1.31, 6.907], [9.19, 2.118, 6.162], [0.654, 0.17, 10.546], [1.708, 5.211, 2.244], [5.114, 8.181, 6.754], [7.573, 1.207, 2.441], [3.39, 10.522, 3.445], [2.482, 2.724, 5.518]], "O": [[9.254, 10.209, 5.94], [9.506, 9.886, 9.326], [1.475, 10.304, 7.83], [3.714, 1.426, 1.607], [4.076, 1.057, 5.112], [3.438, 3.57, 3.328], [5.694, 10.371, 2.367], [8.309, 9.882, 3.532], [0.017, 5.565, 0.472], [6.736, 9.139, 5.446], [6.328, 8.319, 0.339], [5.265, 7.416, 9.007], [6.809, 9.572, 8.773], [2.664, 5.982, 4.398], [0.535, 3.146, 2.295], [7.797, 5.375, 3.836], [9.216, 7.074, 5.496], [4.714, 3.6, 6.228], [2.971, 6.702, 0.376], [9.337, 4.464, 5.758], [2.918, 0.443, 9.801], [7.95, 7.318, 9.187], [7.254, 0.948, 5.154], [0.05, 0.409, 1.968], [1.398, 1.263, 4.034], [0.52, 2.351, 6.986], [1.357, 8.514, 10.231], [3.705, 3.917, 0.773], [5.351, 1.946, 9.617], [4.235, 10.157, 7.771], [3.212, 9.32, 1.222], [7.984, 1.062, 8.184], [8.54, 2.562, 0.945], [6.829, 3.678, 7.722], [5.94, 5.865, 6.594], [1.15, 7.808, 1.94], [2.802, 7.266, 6.767], [1.289, 8.371, 4.97], [5.367, 6.292, 2.4], [9.556, 1.911, 3.791], [3.164, 1.698, 7.62], [8.764, 7.584, 1.878], [7.405, 4.823, 10.539], [10.652, 6.85, 8.315], [0.917, 2.24, 9.695], [1.645, 4.221, 8.379], [5.776, 3.074, 2.35], [10.389, 5.753, 3.548], [4.457, 4.682, 8.677], [7.531, 0.371, 10.681], [9.642, 3.567, 8.563], [3.922, 8.323, 4.637]], "Si": [[8.048, 10.607, 9.241], [2.252, 8.117, 0.781], [4.174, 2.913, 2.019], [9.195, 5.659, 4.657], [6.612, 8.117, 9.551], [0.203, 1.707, 2.986], [5.447, 4.516, 7.381], [2.619, 7.423, 5.118], [2.885, 0.175, 8.177], [7.877, 10.206, 5.08], [0.43, 3.126, 8.43]], "Y": [[7.482, 2.725, 9.807], [3.3, 2.803, 9.613]]}}, "run_times": ["a learned potential's quench at 7 K/ps in LAMMPS, 4 melts to a run, 4 runs (402 atoms): 3,413 to 3,513 s each on 4 vCPUs (AMD EPYC).", "a learned potential's quench of 6 small cells in LAMMPS (83 atoms): 247 s on 4 vCPUs (AMD EPYC).", "r²SCAN relaxation, 6 runs (78 to 83 atoms): 33 to 85 s each on 16 vCPUs (AMD EPYC, Intel Xeon).", "r²SCAN single point, 6 runs (78 to 83 atoms): 7 to 16 s each on 16 vCPUs (AMD EPYC, Intel Xeon).", "HSE06 single point, 6 runs (78 to 83 atoms): 19 to 49 s each on 16 vCPUs (AMD EPYC, Intel Xeon)."]}